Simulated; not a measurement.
{"property": "nucleation of a metal on a surface: a small cluster, flat against heaped", "metal": "Nb", "atoms": 2, "substrate": "TiN(111), with a full layer of NH in the places of the next N", "series": ["Nb clusters on TiN(111), with a full layer of NH in the places of the next N, by the number of atoms", "Clusters of 2 atoms on TiN(111), with a full layer of NH in the places of the next N, by the metal", "Clusters of 2 Nb atoms, by the substrate"], "slab": "The slab was cut from the bulk crystal, with 7 atomic layers, of which 4 are Ti. The lowest 3 are held at the bulk's places. A held layer of O covers its back. Its cell has 120 atoms. The full, ordered layer is an idealised ending.", "method": "Plane-wave PAW DFT, with a dipole correction, a 3×3 k-mesh and 0.15 eV of Gaussian smearing, from which the energies are extrapolated to none. r²SCAN+rVV10 (cutoff 570 eV) chose the structures. RPBE (510 eV) and PBEsol (510 eV) relaxed those again wherever they give a value, with no wider search. All are on r²SCAN+rVV10's lattice. In the DFT code each final energy had a search for lower electronic states with collinear spins, which doesn't try every magnetic order. There is no spin–orbit, zero-point or thermal term, and no vibrations were calculated. The free atom is in each method's lowest state, which needn't be the real atom's.", "search": "The learned potentials PET-MAD-S v1.6.0 and PET-OMat-S v1.0.0 (with D3) and a third one relaxed 406 random, grown and altered starts, some of them as deep as the lone adatom, and any that split or came within 4.3 Å of its periodic image was dropped. r²SCAN+rVV10 at 450 eV on a 2×2 k-mesh shifted off Γ began to relax 23 of their low structures, and went on with 11, of which 3 had the full settings. A potential also chose some of the relaxations' steps, but every structure here ends on DFT's own forces (at most 0.06 eV/Å, or 0.08 in the other relaxed methods).", "definitions": "A cluster is heaped if an atom sits on top of others, or stands over 1.2 Å above one and clearly further from the slab, so an upright one counts. Any other is called flat, and can be tilted, puckered or even three-dimensional. Either may be a saddle. One under which a bond of the slab has parted counts apart, as reacted. Reactions, alloying and defects weren't searched for. But for their difference, the energies are of the lower of flat and heaped, and a positive binding is a gain.", "known_errors": "This method missed our own marks against measurements. In r²SCAN+rVV10, dimers' binding on metals had a median error of 47% (0.09 eV; always guessing the measured median gives 34%), too strong in 6 of 14, with the right sign in 10 of 11 changes over 0.1 eV. Lone atoms' binding, nearly all on metals, had a median error of 26% (0.53 eV; always guessing the measured median gives 15%), too strong in 21 of 26, with the right sign in 48 of 62 changes over 0.1 eV. Whether the flat cluster of six is the lower gave the observed wetting in 50 of 59 pairs, and wrongly said 'wets' in 9 and 'does not wet' in 0, while guessing that metals alone are wetted gets 50. No nitride, silica or passivated face was among these. A search of twice the effort from another seed, on 25 random pairs of this sort, ended over 0.1 eV lower for 8 of 129 structures and as much higher for 1 (by at most 1.2 eV, or 11% of that one's binding against free atoms). It found 6 forms that the first hadn't, and missed 3. With a denser mesh (and a metal one layer thicker) or a wider sheet, the binding per atom of 12 clusters of four against free atoms moved by at most 0.09 eV (2%). Heaped less flat moved by at most 0.11 eV (10% of its mean size), but for one case whose new search missed the lowest heap, by 2.0 eV.", "doubts": ["Some of these results are doubtful; see the notes after them."], "energies_eV": {"heaped less flat, for the whole cluster (positive if flat is lower)": {"r²SCAN+rVV10": 2.43, "RPBE": 2.25, "PBEsol": 3.17}, "binding per atom, against lone adatoms": {"r²SCAN+rVV10": 0.26, "RPBE": 0.14, "PBEsol": 0.15}, "binding of the last atom, against a lone adatom": {"r²SCAN+rVV10": 0.52, "RPBE": 0.29, "PBEsol": 0.3}, "energy per atom over the bulk metal": {"r²SCAN+rVV10": 2.1, "RPBE": 2.02, "PBEsol": 1.8}, "binding per atom, against free atoms": {"r²SCAN+rVV10": 4.67, "RPBE": 4.37, "PBEsol": 5.9}}, "agreement_on_the_sign": {"heaped less flat, for the whole cluster (positive if flat is lower)": "all 3 methods agree", "binding per atom, against lone adatoms": "all 3 methods agree"}, "reacted_over_the_lowest_intact_in_r²SCAN+rVV10_eV": -1.95, "structures_in_r²SCAN+rVV10": {"surface_cell_ang": [[10.35, 0.0], [-5.17, 8.96]], "flat": {"shape": "a line", "raised_atoms": 0, "distances_between_neighbours_ang": [2.72], "each_atom's_nearest_in_the_slab_ang": ["N 1.99, N 2.07, N 2.08", "N 1.99, N 2.07, N 2.08"], "heights_over_the_clean_slab's_highest_atom_but_H_ang": [1.15, 1.15], "largest_move_of_a_slab_atom_but_H_ang": 0.85, "bader_charge_e": 2.11, "atoms'_Hirshfeld_moments_muB": [0.5, 0.5], "moment_of_the_cell_muB": 1.2, "work_function_eV": 2.79, "binding_within_the_cluster_lifted_off_and_frozen_eV": 1.98, "binding_of_that_frozen_cluster_to_the_slab_eV": 7.35, "distance_to_its_periodic_image_ang": 8.1, "atoms_from_its_middle_ang": ["Nb 1.18 -0.68 0.00", "Nb -1.18 0.68 0.00"], "nearest_slab_atoms_ang": ["N -0.47 2.26 -0.98", "N 2.19 0.72 -0.98", "N -3.00 0.70 -0.97", "N 2.11 -2.25 -0.97", "N -0.74 -1.29 -0.52", "H -0.37 2.96 -0.23", "H 2.75 1.16 -0.23", "H 2.59 -2.76 -0.21", "H -3.68 0.86 -0.21", "H -1.16 -2.01 0.10", "Ti 0.41 0.71 -2.24", "Ti -2.13 -0.85 -2.13", "Ti 0.33 -2.27 -2.13", "Ti -2.22 2.24 -2.27", "Ti 3.04 -0.80 -2.27"]}, "heaped": {"shape": "a line", "raised_atoms": 1, "distances_between_neighbours_ang": [2.35], "each_atom's_nearest_in_the_slab_ang": ["N 2.06, N 2.06, N 2.06", "H 3.60"], "heights_over_the_clean_slab's_highest_atom_but_H_ang": [1.21, 3.56], "largest_move_of_a_slab_atom_but_H_ang": 0.16, "bader_charge_e": 0.97, "atoms'_Hirshfeld_moments_muB": [0.0, 1.8], "moment_of_the_cell_muB": 1.9, "work_function_eV": 3.32, "binding_within_the_cluster_lifted_off_and_frozen_eV": 2.97, "binding_of_that_frozen_cluster_to_the_slab_eV": 3.92, "distance_to_its_periodic_image_ang": 10.3, "atoms_from_its_middle_ang": ["Nb 0.00 0.00 -1.18", "Nb 0.00 0.00 1.18"], "nearest_slab_atoms_ang": ["N 0.88 -1.53 -2.23", "N 0.89 1.53 -2.23", "N -1.77 0.00 -2.23", "H -2.45 0.01 -1.46", "H 1.22 2.13 -1.46", "H 1.23 -2.13 -1.47", "Ti -0.89 1.54 -3.49", "Ti -0.89 -1.55 -3.49", "Ti 1.78 0.00 -3.49"]}, "reacted": {"shape": "a line", "distances_between_neighbours_ang": [2.72], "each_atom's_nearest_in_the_slab_ang": ["N 1.90, H 2.00, N 2.09, N 2.14", "N 1.98, H 2.00, N 2.07, N 2.09"], "heights_over_the_clean_slab's_highest_atom_but_H_ang": [1.13, 1.16], "slab_bonds_parted": {"H–N": 1}, "largest_move_of_a_slab_atom_but_H_ang": 0.84, "bader_charge_e": 2.82, "atoms'_Hirshfeld_moments_muB": [0.0, 0.0], "moment_of_the_cell_muB": 0.0, "work_function_eV": 2.68, "distance_to_its_periodic_image_ang": 8.0, "atoms_from_its_middle_ang": ["Nb -0.05 -1.36 -0.02", "Nb 0.05 1.36 0.02"], "nearest_slab_atoms_ang": ["N -1.63 -1.49 -1.06", "N -1.65 1.56 -0.99", "H -0.33 0.00 1.43", "N 1.53 0.00 -0.51", "N 0.95 2.96 -0.97", "N 0.93 -2.94 -0.97", "H -2.31 1.88 -0.26", "H 1.13 3.64 -0.21", "H 1.11 -3.62 -0.22", "H 2.34 0.02 0.13", "Ti -0.76 0.00 -2.24", "Ti 1.85 1.44 -2.12", "Ti 1.84 -1.40 -2.10", "Ti -0.78 -3.02 -2.27", "Ti -0.76 3.06 -2.27"]}}, "lone_adatom": {"binding_against_the_free_atom_eV": {"r²SCAN+rVV10": 4.4, "RPBE": 4.22, "PBEsol": 5.75}, "in_r²SCAN+rVV10": {"each_atom's_nearest_in_the_slab_ang": ["N 1.97, N 1.97, N 1.97"], "heights_over_the_clean_slab's_highest_atom_but_H_ang": [1.06], "largest_move_of_a_slab_atom_but_H_ang": 0.22, "bader_charge_e": 1.33, "atoms'_Hirshfeld_moments_muB": [0.0], "moment_of_the_cell_muB": 0.0, "work_function_eV": 2.72}}, "free_atom's_unpaired_electrons": {"r²SCAN+rVV10": 5.0, "RPBE": 5.0, "PBEsol": 5.0}, "bulk_metal_cohesive_energy_eV": {"r²SCAN+rVV10": 6.76, "RPBE": 6.39, "PBEsol": 7.7}, "clean_slab_in_r²SCAN+rVV10": {"work_function_eV": 2.51}, "notes_on_the_results": {"doubts": ["With 1 and 2 Nb a reacted structure lies lower in r²SCAN+rVV10, so the intact ones that the energies use are only metastable.", "The program questioned the state or energy of the free atom in PBEsol (fractionally_occupied_shell)."]}, "run_times": ["relaxations with a learned potential, and not DFT, 6 runs (121 to 122 atoms): 1 to 18 s each on one shared H100.", "search for a cluster's structures on the learned potential PET-MAD-S v1.6.0, 2 runs (121 to 122 atoms): 546 to 838 s each on 8 vCPUs (AMD EPYC).", "search for a cluster's structures on the learned potential PET-OMat-S v1.0.0, 2 runs (121 to 122 atoms): 365 to 613 s each on 8 vCPUs (AMD EPYC).", "r²SCAN+rVV10 points of a first look at a cluster, in the DFT code, 13 runs (121 to 122 atoms): 10 to 19 s each on one H100.", "r²SCAN+rVV10 points of a first look at a cluster (first steps chosen on PET-MAD-S v1.6.0, corrected to them), in the DFT code, 10 runs (121 to 122 atoms): 19 to 25 s each on one H100.", "r²SCAN+rVV10 points of a first look at a cluster (first steps chosen on PET-OMat-S v1.0.0, corrected to them), in the DFT code, 12 runs (121 to 122 atoms): 17 to 22 s each on one H100.", "r²SCAN+rVV10 points that relax a cluster (first steps chosen on PET-MAD-S v1.6.0, corrected to them), in the DFT code, 4 runs (122 atoms): 16 to 18 s each on one H100.", "r²SCAN+rVV10 points that relax a cluster (first steps chosen on PET-OMat-S v1.0.0, corrected to them), in the DFT code, 7 runs (122 atoms): 17 to 52 s each on one H100.", "r²SCAN+rVV10 points that relax a cluster, with the search for lower states (first steps chosen on PET-MAD-S v1.6.0, corrected to them), in the DFT code, 6 runs (121 to 122 atoms): 62 to 280 s each on one H100.", "r²SCAN+rVV10 points that relax a cluster, with the search for lower states (first steps chosen on PET-OMat-S v1.0.0, corrected to them), in the DFT code (122 atoms): 65 s on one H100.", "search for a cluster's structures at the lone adatom's depth, on the learned potential PET-MAD-S v1.6.0, 3 runs (122 atoms): 112 to 123 s each on 16 vCPUs (AMD EPYC, Intel Xeon).", "search for a cluster's structures at the lone adatom's depth, on the learned potential PET-OMat-S v1.0.0, 3 runs (122 atoms): 64 to 79 s each on 16 vCPUs (AMD EPYC, Intel Xeon).", "RPBE points that relax a cluster, with the search for lower states (first steps chosen on PET-MAD-S v1.6.0, corrected to them), in the DFT code, 4 runs (121 to 122 atoms): 37 to 69 s each on one H100.", "PBEsol points that relax a cluster, with the search for lower states (first steps chosen on PET-MAD-S v1.6.0, corrected to them), in the DFT code, 4 runs (121 to 122 atoms): 35 to 84 s each on one H100.", "r²SCAN+rVV10 single points of a cluster lifted off its slab, with the search for lower states, in the DFT code, 2 runs (2 atoms): 13 to 19 s each on one H100.", "r²SCAN+rVV10 relaxation of a clean slab (120 atoms): 692 s on 16 vCPUs (AMD EPYC).", "test of whether clusters break a slab's bonds, on the learned potential PET-MAD-S v1.6.0 (124 atoms): 237 s on 4 vCPUs (Intel Xeon).", "test of whether clusters break a slab's bonds, on the learned potential PET-OMat-S v1.0.0 (124 atoms): 315 s on 4 vCPUs (AMD EPYC).", "drawing of a cluster's random starts, 14 runs (121 to 126 atoms): 3 to 5 s each on 4 vCPUs (AMD EPYC, Intel Xeon).", "r²SCAN+rVV10 points that relax a cluster, with the search for lower states, in the DFT code, 2 runs (121 atoms): 66 to 67 s each on one H100.", "RPBE relaxation of a clean slab, 2 runs (120 atoms): 38 to 334 s each on 16 vCPUs (AMD EPYC).", "PBEsol relaxation of a clean slab, 2 runs (120 atoms): 32 to 488 s each on 16 vCPUs (AMD EPYC).", "r²SCAN+rVV10 single point of a clean slab, with the search for lower states, in the DFT code (120 atoms): 628 s on 16 vCPUs (AMD EPYC).", "r²SCAN+rVV10 states of a free atom in the DFT code (1 atoms): 95 s on 8 vCPUs (AMD EPYC).", "r²SCAN+rVV10 relaxation of a bulk metal in the DFT code (1 atoms): 14 s on 8 vCPUs (AMD EPYC).", "RPBE single point of a clean slab, with the search for lower states, in the DFT code (120 atoms): 284 s on 16 vCPUs (AMD EPYC).", "RPBE states of a free atom in the DFT code (1 atoms): 28 s on 8 vCPUs (AMD EPYC).", "RPBE relaxation of a bulk metal in the DFT code (1 atoms): 11 s on 8 vCPUs (AMD EPYC).", "PBEsol single point of a clean slab, with the search for lower states, in the DFT code (120 atoms): 279 s on 16 vCPUs (AMD EPYC).", "PBEsol states of a free atom in the DFT code (1 atoms): 17 s on 8 vCPUs (AMD EPYC).", "PBEsol relaxation of a bulk metal in the DFT code (1 atoms): 14 s on 8 vCPUs (AMD EPYC)."]}